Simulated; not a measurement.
{"formula": "SrY2PtO6", "space_group": "P2_1/c", "property": "orbital make-up of the electronic states", "method": {"name": "r²SCAN, with Löwdin's projections of the states", "program": "our DFT code", "known_error": "In our tests on 61 crystals, our DFT code and VASP agreed within 0.05 eV on a centre and 1 point on a share nine times in ten, but another choice of orbitals often changes a share by 10 to 60% of itself, and typically moves a centre by 0.1 eV, or by 0.3 for an early metal's d and 0.7 for a metal's p."}, "notes": ["Our DFT code projects the states on free atoms' orbitals, made orthogonal by Löwdin's method, and our own script averages over energy, so counts and shares are approximate.", "A shell's centre is the mean energy of the middle 80% of its filled states, over all its element's atoms, and its marks are the means around their 10% and 90% points. Its count includes its share of the bonds, so a formally empty shell has one too.", "What a shell has below the lowest energy that is counted, as in the 2s bands of N, O and F, is left out, so its count can be short.", "Energies are from the valence-band top, and states are counted down to −12 eV. A shell may have gaps between its marks, so its centre is a mean and needn't be a level. Weight in a distant band can pull a mark far out, and the centre too.", "The shares of the highest filled and the lowest empty state are means over any states that are degenerate with them. Those within 0.3 eV can differ, since a flatter band nearby can outweigh that state.", "The rest of the states lies in shells that aren't named, such as most elements' outer s, or in no orbital, as between the atoms. Most metals' empty p shells aren't projected on, so their neighbours' counts and shares take in part of that weight.", "The empty d shell of Sr is projected on for the shares, and not for the counts.", "The d shells of Sr and Y are wide enough to take in part of the neighbours' states, so their weight in the filled states can be too high.", "These states are calculated without spin–orbit coupling, which would split Pt 5d.", "The remaining notes are on the crystal's structure and ground state.", "In our tests on compounds of Rh, Ir, Pd, Pt or Au with oxygen or a halogen, the gap in r²SCAN was typically 30 to 50% narrower than HSE06's, which may itself be too wide.", "With spin–orbit coupling a gap in r²SCAN is usually too narrow, so it needn't be nearer the real one than the gap without."], "caution": "The crystal's structure or ground state is in some doubt; see the notes after the results.", "values": {"filled_shells": {"Y 4d": {"electrons_per_atom": 1.2, "centre_eV": -3.36, "lower_mark_eV": -5.5, "upper_mark_eV": -1.3}, "Pt 5d": {"electrons_per_atom": 7.6, "centre_eV": -3.4, "lower_mark_eV": -5.7, "upper_mark_eV": -0.3}, "O 2p": {"electrons_per_atom": 5.0, "centre_eV": -2.89, "lower_mark_eV": -5.3, "upper_mark_eV": -1.0}}, "shares_within_0.3_eV_of_the_valence_band_top_percent": {"O 2p": 50, "Pt 5d": 44, "Y 4d": 3, "Sr 4d": 1, "the rest": 3}, "shares_within_0.3_eV_of_the_conduction_band_bottom_percent": {"Pt 5d": 43, "O 2p": 33, "Y 4d": 10, "Sr 4d": 4, "the rest": 9}, "shares_of_the_highest_filled_state_percent": {"O 2p": 54, "Pt 5d": 41, "Y 4d": 3, "the rest": 2}, "shares_of_the_lowest_empty_state_percent": {"Pt 5d": 41, "O 2p": 26, "Y 4d": 15, "Sr 4d": 11, "the rest": 7}}, "structure": {"cell": {"a": 5.551, "b": 6.01, "c": 9.994, "beta": 124.19}, "sites": [["Sr", "2a", 0, 0, 0], ["Y", "4e", 0.2284, 0.0373, 0.7188], ["Pt", "2d", 0.5, 0, 0.5], ["O", "4e", 0.1468, 0.1233, 0.2887], ["O", "4e", 0.2076, 0.6568, 0.0233], ["O", "4e", 0.457, 0.2382, 0.1195]], "relaxed_in": "r²SCAN", "starting_structure": "a guess, made by putting other elements into a known structure and scaling its cell"}, "ground_state": {"method": "r²SCAN", "program": "our DFT code", "energy_above_hull_meV_per_atom": 126, "magnetic_order": "none"}, "notes_on_the_results": {"notes": ["The remaining notes are on the crystal's structure and ground state.", "The crystal's relaxation moved far from the starting structure."]}, "run_times": {"this_property": ["Our DFT code, r²SCAN single point with density of states, 2 runs (20 atoms, 60 k-points, 630-point k-mesh for the density of states): 36 to 47 s each on 16 vCPUs (AMD EPYC).", "Of these, the runs added for the analysis of the shells (methods run: r²SCAN) used 9.6 vCPU-minutes.", "Of these, the runs added for the analysis of the band edges (methods run: r²SCAN) used 13 vCPU-minutes.", "A calculation may also rest on runs that weren't added for it."]}}